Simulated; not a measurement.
{"reaction": "Ta((CH3)3CN)(N(CH3)2)3 + H2O → Ta((CH3)3CNH)(N(CH3)2)3(OH)", "what": "Addition in the gas: the H–OH bond of H2O adds across Ta=(CH3)3CN, with OH going to Ta.", "abbreviations": {"(CH3)3CN": "tert-butylimido, bound by N"}, "about": "One reaction of two uncharged molecules in the gas. The first is a precursor for atomic layer or chemical vapour deposition, a fragment of one or the product of its earlier exchanges, and the other a co-reactant, etchant, by-product or radical that it may meet. Such reactions run where doses overlap, and are only analogues of those on a surface. The reaction was listed by rule, so the same pair may react faster in another way, and its molecules may never have been made. Each is taken as a monomer, though some, such as BH3 and many of Al's, dimerise. Formulas show which atoms are joined, and no multiple bonds.", "method": {"program": "PySCF 2.15.1, in Gaussian basis sets with density fitting. Elements beyond Kr have scalar-relativistic core potentials, and lighter ones no relativity.", "search": "The learned potential OrbMol-v2 searched each molecule's shapes, conformers and spins. It sought the path from random guesses with the bonds half made, and by drawing the free molecules together, and followed each saddle down on both sides. Isomers of one complex are taken to interconvert freely.", "structures": "The lowest few forms of each molecule and the lowest path's saddles were relaxed in ωB97X-D3(BJ), in def2-TZVP with def2-SVP on C and H. So were that path's intermediates, and the reactants' complex and the deepest one where the potential binds them by over 34 kJ/mol, in one whole spin. That functional also gave the harmonic vibrations (by finite differences), the dipoles, the Mayer bond orders and the Hirshfeld charges, whose free atoms are spherical, spin-restricted Hartree–Fock ones.", "energies": "Single points on those structures in def2-TZVPD, with no counterpoise correction. ωB97M-V is the main method, and each molecule has the spin that is lowest in it. Open shells are unrestricted, and so is a singlet saddle, pair's complex or molecule with a partly filled d shell, where ωB97X-D3(BJ) finds that lower. Those states were tested for stability only in that functional, from which the others start. The d⁰ molecules of Cr, Ru and Os were tested too, unless a doubt says otherwise, but are taken as open shells only where all four functionals prefer that by 8 kJ/mol or more, since exact exchange favours it. Other singlet molecules are restricted and untested. r²SCAN has no exact exchange, and usually puts barriers too low. Spin–orbit coupling is left out, but for the levels of free O, OH and halogen atoms, which are from separate first-order PBE0 runs in our DFT code.", "thermal_terms": "Ideal gases at 1 bar, of rigid rotors with unscaled harmonic vibrations, each in one conformer. The entropy of modes under about 100 cm⁻¹ is damped by Grimme's formula. All the methods share these terms.", "rates": "Transition-state theory from the free reactants over each saddle, with Eckart's tunnelling. That is in series with their meeting, as hard spheres 5 Å across, and with the products' parting, by detailed balance with such a meeting (or for a single product, with its falling apart at kT/h). They're forward rates, in the limit of high pressure, with any complex in a steady state. An error of 10 kJ/mol changes one eightfold at 300 °C. The shared entropies' error can be tenfold too, and isn't in the spread."}, "known_errors": ["Against measurements on small molecules, ωB97M-V missed three of our five marks. Its reaction enthalpies are off by 7 kJ/mol on average (8%) in 27 cases with no transition metal, which passed, and by 20 (24%) in 14 with one, which missed. Its 16 rates of abstraction are off threefold on average, which passed. Its 12 other rates are off twentyfold, and their changes between like cases by 106%, which missed. The worst are its only two of transition metals: Ti(NMe2)4 with NH3 is ten million times too slow, for no known reason, and Fe(CO)4 with H2, which changes spin, 20,000 times too fast. Its 20 activation energies are off by 7 kJ/mol (42%), which missed. In that order CCSD(T), which lacks that Ti case, is off by 6%, 16%, elevenfold, eightfold and 21%. Four more cases have no calculated rate. Nearly all the rates are of silanes and germanes, and none is of Mo, W, Ru, Rh or Ir, nor of an exchange between centres, a silylation, an addition to an oxo or a transfer of O.", "In 47 random cases with a rate, most of them small, a separate search from other random starts gave one over ten times higher in 1 (2%), by 300,000 times, and over ten times lower in 2.", "DFT refines only the potential's lowest saddle for a stage, unless that fails. "], "molecules": {"Ta((CH3)3CN)(N(CH3)2)3": {"spin": "singlet", "charges_e": ["Ta +0.67"], "dipole_D": 1.52, "symmetry_number": 3}, "H2O": {"spin": "singlet", "reacting_bonds": ["H–O 0.96 Å, order 1.00"], "dipole_D": 2.05, "symmetry_number": 2}, "Ta((CH3)3CNH)(N(CH3)2)3(OH)": {"spin": "singlet", "reacting_bonds": ["Ta–O 1.99 Å, order 1.07", "H–N 1.01 Å, order 0.91"], "charges_e": ["Ta +0.75"], "dipole_D": 1.81, "symmetry_number": 1}}, "the_parted_bond_in_the_product": "H–O 3.67 Å, order 0.00", "reaction_enthalpy_at_298_K_kJ_mol": {"ωB97M-V": -97.3, "PW6B95-D3(BJ)": -86.7, "PBE0-D3(BJ)": -85.8, "r²SCAN-D4": -98.2, "range": "12.4 kJ/mol, 13% of their mean size", "signs": "agree"}, "of_which_zero_point_kJ_mol": 10.2, "reaction_entropy_at_298_K_J_mol_K": -149.2, "ωB97M-V_reaction_free_energy_at_1_bar_kJ_mol": {"100 °C": -41.8, "200 °C": -27.3, "300 °C": -13.2, "400 °C": 0.6}, "paths": [{"whole_spin": "singlet", "tries": 224, "path": "The lowest found. A lower one may exist.", "stages": [{"saddle_between": "the reactants' complex and the product, by descents on the potential, whose saddle is like this one", "imaginary_mode_cm-1": "1423i", "enthalpy_over_the_free_reactants_at_298_K_kJ_mol": {"ωB97M-V": 9.0, "PW6B95-D3(BJ)": 15.8, "PBE0-D3(BJ)": 7.9, "r²SCAN-D4": -3.9, "range": "19.7 kJ/mol, 215% of their mean size", "signs": "differ"}, "of_which_zero_point_kJ_mol": -2.0, "entropy_at_298_K_J_mol_K": -149.3, "parting": ["H–O 1.21 Å, order 0.51"], "forming": ["Ta–O 2.34 Å, order 0.52", "H–N 1.32 Å, order 0.35"], "charge_on_the_first_reactants_atoms_e": 0.09, "structure_Å": "Ta 0.00 0.00 0.00; C -0.74 3.38 -1.12; H 0.06 3.47 -0.36; H -0.88 4.37 -1.57; H -1.67 3.09 -0.60; C -0.36 2.33 -2.17; C 0.96 2.73 -2.85; H 1.24 1.97 -3.60; H 1.76 2.79 -2.10; H 0.87 3.70 -3.36; C -1.48 2.24 -3.22; H -2.43 1.95 -2.74; H -1.63 3.20 -3.73; H -1.23 1.48 -3.98; N -0.20 1.04 -1.55; C 2.95 -0.64 -0.58; H 2.61 -0.26 -1.55; H 3.28 -1.68 -0.72; H 3.82 -0.05 -0.24; N 1.87 -0.57 0.39; C 2.26 -1.07 1.70; H 2.54 -2.14 1.66; H 3.12 -0.51 2.10; H 1.43 -0.96 2.42; C -1.64 -1.88 1.65; H -2.52 -1.61 2.27; H -0.74 -1.69 2.26; H -1.69 -2.97 1.45; N -1.60 -1.11 0.42; C -2.76 -1.32 -0.42; H -2.86 -2.39 -0.71; H -2.69 -0.71 -1.33; H -3.70 -1.05 0.11; C -1.43 1.61 2.19; H -1.37 1.48 3.29; H -1.69 2.67 2.00; H -2.25 0.99 1.81; N -0.18 1.25 1.55; C 0.92 2.06 2.06; H 1.05 1.91 3.15; H 0.73 3.14 1.89; H 1.86 1.79 1.56; O 0.25 -1.28 -1.95; H -0.48 -1.88 -2.15; H -0.02 -0.12 -2.15"}]}], "rates": {"°C": [100, 200, 300, 400], "log10_rate_constant_cm3_per_molecule_and_s": {"ωB97M-V": [-15.0, -14.7, -14.4, -14.2], "PW6B95-D3(BJ)": [-15.9, -15.4, -15.0, -14.7], "PBE0-D3(BJ)": [-14.9, -14.6, -14.3, -14.1], "r²SCAN-D4": [-13.7, -13.6, -13.5, -13.4], "range": [2.2, 1.8, 1.5, 1.3]}, "ωB97M-V_log10_chance_per_collision": [-5.7, -5.5, -5.3, -5.1], "ωB97M-V_limited_at_300_°C_by": "a saddle", "ωB97M-V_tunnelling_factor_at_the_highest_saddle": [2.9, 2.0, 1.6, 1.4]}, "doubts": ["A single product has to lose its energy in collisions, so at a reactor's low pressure the rate can be far lower, or the product may fall apart in another way."], "run_times": ["search over shapes, conformers and spins, with the learned potential OrbMol-v2, 2 runs (42 to 45 atoms): 213 to 234 s each on 16 vCPUs (AMD EPYC, Intel Xeon).", "ωB97X-D3(BJ) relaxations and vibrations, and single points in four functionals, in PySCF, 2 runs (42 to 45 atoms): 6,239 to 7,764 s each on 32 vCPUs (AMD EPYC).", "search over shapes, conformers and spins, with the learned potential OrbMol-v2 (3 atoms): 13 s on 4 vCPUs (Intel Xeon).", "ωB97X-D3(BJ) relaxations and vibrations, and single points in four functionals, in PySCF (3 atoms): 18 s on 4 vCPUs (AMD EPYC).", "search for a reaction's path, with the learned potential OrbMol-v2 (45 atoms): 2,304 s on 16 vCPUs (AMD EPYC).", "ωB97X-D3(BJ) saddle search and vibrations, and single points in four functionals, in PySCF (45 atoms): 7,778 s on 32 vCPUs (Intel Xeon).", "search for a reaction's path, with the learned potential OrbMol-v2 (45 atoms): 1,000 s on 32 vCPUs (Intel Xeon)."]}